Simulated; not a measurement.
{"formula": "Sc3RuAu2", "space_group": "P4/mmm", "property": "plasma frequency and Fermi velocity", "method": {"name": "r²SCAN", "program": "The DFT code and BoltzTraP2 26.3.1", "known_error": "In our tests on 28 metals, its plasma frequencies missed the measured ones by 13% in the median and were mostly too high, most of all in the magnets Fe and FeSn, at 1.7 and 2.6 times the measured."}, "notes": ["BoltzTraP2 interpolated the bands from 459 irreducible k-points. The sums over the Fermi surface are at 300 K, without spin–orbit coupling. The plasma frequency is Drude's, unscreened. All electrons are taken to have one mean free path λ, which isn't calculated. Correlations that make electrons heavier are left out."], "structure": {"cell": {"a": 3.282, "c": 10.193}, "sites": [["Sc", "1a", 0, 0, 0], ["Sc", "2g", 0, 0, 0.3499], ["Ru", "1d", 0.5, 0.5, 0.5], ["Au", "2h", 0.5, 0.5, 0.174]], "relaxed_in": "r²SCAN", "starting_structure": "a guess, made by putting other elements into a known structure and scaling its cell"}, "values": {"plasma_frequency_eV": 5.23, "rms_fermi_velocity_1e5_m_per_s": 5.87, "resistivity_times_mean_free_path_1e-16_ohm_m2": 11.3, "lowest_plasma_frequency_eV": 5.04, "highest_plasma_frequency_eV": 5.6, "resistivity_times_mean_free_path_along_best_axis_1e-16_ohm_m2": 9.68, "resistivity_times_mean_free_path_along_worst_axis_1e-16_ohm_m2": 12.3}, "ground_state": {"method": "r²SCAN", "program": "dft", "energy_above_hull_meV_per_atom": 5, "magnetic_order": "none"}, "notes_on_the_results": {"notes": ["The plasma frequency is 5.04 eV in the ab plane and 5.60 along c, with a root mean square of 5.23. On their own k-mesh, these sums have 0.56 states per eV and atom at the Fermi level.", "The resistivity times λ is 12.3 × 10⁻¹⁶ Ω m² in the ab plane and 9.68 along c, with a harmonic mean of 11.3."]}, "run_times": {"this_property": ["r²SCAN single point with band energies, 4 runs (6 atoms, 392 k-points): from 12 s (bands at 84 k-points) to 33 s (bands at 320 k-points) on 4 vCPUs (AMD EPYC), summing to 76 s.", "r²SCAN single point with band energies (6 atoms, 392 k-points, bands at 459 k-points): 7 s on 16 vCPUs (AMD EPYC).", "BoltzTraP2, band interpolation and Boltzmann transport, 3 runs (6 atoms, 4 bands): from 8 s (84 irreducible k-points) to 11 s (459 irreducible k-points) on 4 vCPUs (AMD EPYC), summing to 28 s.", "Together these used 8.8 vCPU-minutes."]}}